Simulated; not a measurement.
{"formula": "SrSnSi3O9", "space_group": "P-6c2", "property": "dielectric response", "method": {"name": "r²SCAN perturbation theory, at 0 K", "program": "dft", "known_error": "In our tests against measurements, in r²SCAN, electronic permittivities of main-group and closed-shell compounds were typically 4% too high (65 crystals), and static ones under 20 were 4% off (85, mostly measured at room temperature)."}, "notes": ["The indices and the reflectance, at normal incidence, hold well below the gap and above the vibrations, and the polarisability is by Clausius and Mossotti's relation. A single permittivity is a mean over directions, and the single index and the reflectance follow from the mean electronic permittivity. The principal indices are listed lowest first, and the birefringence is their spread.", "Tensors have x along a and y in the plane of a and b, and a Born tensor is that of the atom at its site's listed position, with a row for each direction of the field. An element's sites are numbered in the structure's order.", "The listed frequencies are harmonic, at Γ and transverse, with each degenerate set given once. Stability away from Γ wasn't calculated.", "The static permittivity is for a cell that keeps its shape, so it leaves out any part from a piezoelectric strain.", "The values leave out spin–orbit coupling.", "The remaining notes are on the crystal's structure and ground state.", "The gap in r²SCAN is typically 20 to 30% too narrow, by our tests."], "values": {"static_permittivity": 7.33, "electronic_permittivity": 2.71, "ionic_permittivity": 4.61, "refractive_index": 1.65, "principal_refractive_indices": [1.641, 1.65, 1.65], "birefringence": 0.01, "reflectance_below_the_gap": 0.06, "electronic_polarisability_Å3_per_formula_unit": 16.3, "static_permittivity_tensor": [[7.18, 0, 0], [0, 7.18, 0], [0, 0, 7.63]], "electronic_permittivity_tensor": [[2.72, 0, 0], [0, 2.72, 0], [0, 0, 2.69]], "born_charges_e": [{"site": "Sr", "mean": 2.55, "tensor": [[2.72, 0, 0], [0, 2.72, 0], [0, 0, 2.21]]}, {"site": "Sn", "mean": 4.02, "tensor": [[3.85, 0, 0], [0, 3.85, 0], [0, 0, 4.37]]}, {"site": "Si", "mean": 3.22, "tensor": [[2.84, 0.01, 0], [0.39, 3.6, 0], [0, 0, 3.22]]}, {"site": "O1", "mean": -1.76, "tensor": [[-1.4, 0.41, 0], [0.27, -2.77, 0], [0, 0, -1.1]]}, {"site": "O2", "mean": -1.83, "tensor": [[-1.63, -0.17, 0.63], [-0.23, -1.7, 0.27], [0.59, 0.19, -2.16]]}], "infrared_active_frequencies_cm-1": [83, 125, 153, 176, 229, 251, 299, 325, 386, 395, 398, 446, 470, 553, 764, 771, 918, 957, 965, 1046, 1048], "permittivity_that_each_adds": [0.6, 1.31, 0.12, 0.0, 0.24, 0.74, 0.01, 0.11, 0.22, 0.0, 0.02, 0.4, 0.04, 0.01, 0.15, 0.06, 0.1, 0.05, 0.26, 0.04, 0.12], "other_optical_frequencies_cm-1": [83, 88, 132, 143, 187, 188, 194, 196, 229, 250, 263, 267, 313, 326, 390, 403, 436, 503, 514, 528, 533, 571, 572, 575, 640, 642, 947, 987, 994, 998, 1022, 1039, 1120], "highest_polar_longitudinal_frequency_cm-1": 1119}, "structure": {"cell": {"a": 6.614, "c": 9.902}, "sites": [["Sr", "2a", 0, 0, 0], ["Sn", "2c", "1/3", "2/3", 0], ["Si", "6k", 0.4379, 0.0497, 0.25], ["O", "6k", 0.4157, 0.2852, 0.25], ["O", "12l", 0.0873, 0.3969, 0.1135]], "relaxed_in": "r²SCAN", "starting_structure": "a guess, made by putting other elements into another crystal's structure, and relaxing or resizing it with learned potentials"}, "ground_state": {"method": "r²SCAN", "program": "dft", "energy_above_hull_meV_per_atom": 0, "magnetic_order": "none"}, "notes_on_the_results": {"notes": ["Of the 4.61 that the ions add to the mean permittivity, 1.31 comes from the vibration at 125 cm⁻¹ (kinetic energy 77% Sr and 12% O), 0.74 from that at 251 cm⁻¹ (48% Sn and 47% O) and 0.60 from that at 83 cm⁻¹ (77% Sr and 11% Sn). The polar vibrations' mean frequency, weighted by what each adds and taken over inverse squares, is 152 cm⁻¹.", "The lowest optical vibration's kinetic energy is 77% Sr and 11% Sn, and the highest one's 61% O and 39% Si."]}, "run_times": {"this_property": ["r²SCAN DFPT Γ-point phonons, permittivity and Born charges with their ground state (28 atoms, 48 k-points, further k-points of its own for the field's response): 81 s on 16 vCPUs (AMD EPYC)."]}}